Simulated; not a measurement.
{"property": "how strain changes a point defect's energies", "host": "zircon-type HfSiO4", "formula": "HfSiO4", "defect": "Y on a site of Hf paired with Y on a site of Hf", "symbol": "Y_Hf–Y_Hf", "method": "Plane-wave PAW DFT, in a supercell of 180 sites with one k-point away from Γ, Gaussian smearing of 0.01 eV and no symmetry, at 0 K and without vibrations, dispersion or spin–orbit coupling. Each charge starts from its own lowest site, structure and spin, which a search of many sites, rebonded shapes and random moves had found in r²SCAN and HSE06, without strain and with an older build. HSE06 relaxed the atoms to 0.005 eV/Å without strain, and to 0.01 at each strain of the series. DD-r²SCAN, r²SCAN and HSEsol each moved the atoms again, without strain. Each method has its own lattice and elastic constants, and its cutoff's middle is 510 eV in HSE06, 570 eV in DD-r²SCAN, 570 eV in r²SCAN and 570 eV in HSEsol. DD-r²SCAN is a dielectric-dependent global hybrid on r²SCAN, whose 26.9% of exact exchange is the inverse of r²SCAN's optical permittivity. Each relaxed cell was searched for lower electronic states, with an open shell's net spin held. A strained one starts from the unstrained structure and magnetic order, so another form may come lower under strain. Dipoles come from the stress less the perfect supercell's, averaged over the defect's own symmetry. Charged formation energies have Kumagai and Oba's correction, with r²SCAN's static permittivity and its slope in the strain. Their dipoles take the band edge's own slope, in place of the program's estimated offset.", "known_error": "Against measurements, and as a share of their mean size, HSE06 missed the volumes of 12 dopants in Si, Ge, GaAs and diamond by 20% on average, the pressure shifts of 16 levels in Si, Ge, GaAs and InP by 19%, and the traceless dipoles of 6 defects in Si and diamond by 26%, with every clear sign right. Most of those levels' shifts are largely the band's own. No other host was checked, and so no oxide or nitride.", "definitions": "Strain and stress are positive in tension. The conventional cell's a lies along x and its b in the plane of x and y, and tensors are listed as xx, yy, zz, yz, xz and xy. The elastic dipole is minus the formation energy's slope in the strain, with the atoms' chemical potentials fixed. The relaxation volume is that energy's slope in the pressure, where 1 Å³ is 6.24 meV/GPa. It's the crystal's change of volume at a fixed number of sites. An atom's listed neighbours are only its nearest, and may leave out bonds that are over about a tenth longer. A charged defect's values depend on where its electrons go, and have the Fermi level tied to the valence band's top unless they name the conduction band. Where a strain splits either edge, dipoles and slopes take its mean, while the series takes the highest valence state and the lowest conduction one. Under biaxial strain the crystal is a film on the named plane with a free face, and under uniaxial stress a bar along the named direction with free sides, both by linear elasticity. Slopes are for the printed orientation under each equivalent plane or direction. The series takes at each sign the one that lowers the energy most, as if the defect could turn. Each charge is oriented and turned by itself, so the difference of two charges' printed slopes needn't be a level's. The values hold only for the printed form and its copies under the host's symmetry. Any form on an unlike site or along an unlike bond wasn't strained, though it can lie close in energy and have slopes of the other sign.", "notes": ["At the charge -2: In the search this pair lay above its separated parts at every Fermi level, so it isn't bound, and would last only while they can't move.", "All the methods share a supercell and k-point that needn't have the host's symmetry. Where an unpaired electron has nearly equal orbitals to choose from, that can pick one or turn the dipole.", "r²SCAN has no value for the charge 0, since its spin was shared out differently.", "r²SCAN has no value for the charge -1, since its spin was shared out differently."], "host_crystal": {"space_group": "I4_1/amd", "a_b_c_Å": {"HSE06": [6.591, 6.591, 5.958], "DD-r²SCAN": [6.552, 6.552, 5.937], "r²SCAN": [6.581, 6.581, 5.971], "HSEsol": [6.547, 6.547, 5.927]}, "volume_per_atom_Å3": {"HSE06": 10.78, "DD-r²SCAN": 10.62, "r²SCAN": 10.78, "HSEsol": 10.58}, "bulk_modulus_GPa": {"HSE06": 231, "DD-r²SCAN": 248, "r²SCAN": 235, "HSEsol": 244}, "elastic_constants_in_HSE06_GPa": {"C11": 438, "C12": 66, "C13": 155, "C33": 507, "C44": 116, "C66": 53}, "band_gap_eV": {"HSE06": 7.24, "DD-r²SCAN": 8.67, "r²SCAN": 5.99, "HSEsol": 7.25}, "gap_under_pressure_meV_per_GPa": {"HSE06": 24.6, "DD-r²SCAN": 24.3, "r²SCAN": 24.8, "HSEsol": 22.5}, "dipole_to_add_per_unit_charge_for_the_conduction_band_in_HSE06_eV": [5.8, 5.8, 5.3, 0.0, 0.0, 0.0]}, "states": [{"charge": 0, "net_spin_μB": 2, "structure_in_HSE06": {"point_group_within_0.04_Å": "2/m", "in_words": "One Y has 8 O at 2.14 to 2.45 Å and 1 Si at 2.97 Å, and lies 0.16 Å from a site of Hf, which in the perfect crystal has 8 neighbours at a mean 2.19 Å. A second has the same distances. The largest moments, in μB, are 0.72 on O and 0.72 on O.", "nearest_atoms_Å": ["Y -1.80 0.00 0.79", "Y 1.80 0.00 -0.79", "O -3.91 0.00 1.14", "O 3.91 0.00 -1.14", "O 1.59 -2.15 -0.32", "O -1.59 2.15 0.32", "O 1.58 2.15 -0.32", "O -1.58 -2.15 0.32", "O 1.65 1.25 -2.74", "O -1.65 -1.25 2.74", "O 1.66 -1.25 -2.74", "O -1.66 1.25 2.74", "O -0.50 -0.01 -1.29", "O 0.50 0.01 1.29", "O 2.99 0.00 1.24", "O -2.99 0.00 -1.24", "Si 1.64 0.00 -3.76", "Si -1.64 0.00 3.76"]}, "Bader_charges_and_volumes_in_HSE06": "Y +2.31 e and 11.1 Å³; Y +2.31 e and 11.1 Å³; the perfect host's Hf +2.85 e and 9.4 Å³; the perfect host's O -1.54 e and 13.1 Å³; the perfect host's Si +3.30 e and 2.8 Å³", "elastic_dipole_eV": {"HSE06": [31.8, 22.6, 26.3, 0.0, 0.4, 0.0], "DD-r²SCAN": [35.6, 23.8, 28.1, 0.0, 0.3, 0.0], "HSEsol": [31.6, 23.3, 25.7, 0.0, 0.5, 0.0]}, "relaxation_volume_Å3": {"HSE06": 18.7, "DD-r²SCAN": 18.9, "HSEsol": 17.8}, "slopes_of_the_formation_energy": {"meV_per_%_of_biaxial_strain": {"(0 0 1)": {"HSE06": -384, "DD-r²SCAN": -423, "HSEsol": -392}}, "meV_per_%_of_strain_under_uniaxial_stress": {"[1 0 0]": {"HSE06": -231, "DD-r²SCAN": -262, "HSEsol": -229}, "[0 1 0]": {"HSE06": -134, "DD-r²SCAN": -139, "HSEsol": -141}}}}, {"charge": -1, "net_spin_μB": 1, "structure_in_HSE06": {"point_group_within_0.04_Å": "m", "in_words": "One Y has 8 O at 2.17 to 2.38 Å and 2 Si at 2.98 to 3.03 Å, and lies on a site of Hf, which in the perfect crystal has 8 neighbours at a mean 2.19 Å. One Y has 8 O at 2.21 to 2.46 Å, 1 Si at 2.96 Å and 1 Si at 3.14 Å, and lies on a site of Hf, which in the perfect crystal has 8 neighbours at a mean 2.19 Å. The largest moments, in μB, are 0.72 on O.", "nearest_atoms_Å": ["Y -1.72 0.00 0.76", "Y 1.72 0.00 -0.76", "O -3.84 0.00 1.17", "O 1.66 -2.17 -0.28", "O -1.60 2.19 0.41", "O 1.65 2.16 -0.28", "O -0.46 0.00 -1.17", "O 3.90 0.01 -1.10", "O -1.59 -2.19 0.40", "O 0.53 0.00 1.40", "O 1.72 -1.26 -2.72", "O 1.71 1.26 -2.71", "O -2.95 0.00 -1.24", "O -1.59 -1.25 2.78", "O -1.61 1.26 2.78", "O 3.01 0.01 1.28", "Si 1.70 0.00 -3.72", "Si -1.66 0.00 -2.21", "Si -1.60 0.01 3.79", "Si 1.88 0.01 2.38"]}, "Bader_charges_and_volumes_in_HSE06": "Y +2.31 e and 11.0 Å³; Y +2.32 e and 11.0 Å³", "elastic_dipole_eV": {"HSE06": [28.1, 24.9, 26.9, 0.0, 0.6, 0.0], "DD-r²SCAN": [30.8, 26.5, 28.5, 0.0, 0.6, 0.0], "HSEsol": [27.8, 25.6, 26.6, 1.1, 0.8, -0.5]}, "relaxation_volume_Å3": {"HSE06": 18.5, "DD-r²SCAN": 18.5, "HSEsol": 17.5}, "relaxation_volume_with_the_Fermi_level_at_the_conduction_band_Å3": {"HSE06": 14.5, "DD-r²SCAN": 14.6, "HSEsol": 13.9}, "slopes_of_the_formation_energy": {"meV_per_%_of_biaxial_strain": {"(0 0 1)": {"HSE06": -366, "DD-r²SCAN": -400, "HSEsol": -372}}, "meV_per_%_of_strain_under_uniaxial_stress": {"[1 0 0]": {"HSE06": -191, "DD-r²SCAN": -212, "HSEsol": -187}, "[0 1 0]": {"HSE06": -158, "DD-r²SCAN": -167, "HSEsol": -163}}}}, {"charge": -2, "net_spin_μB": 0, "structure_in_HSE06": {"point_group_within_0.1_Å": "2/m", "in_words": "One Y has 8 O at 2.20 to 2.42 Å and 2 Si at 3.00 to 3.01 Å, and lies on a site of Hf, which in the perfect crystal has 8 neighbours at a mean 2.19 Å. A second has the same distances.", "nearest_atoms_Å": ["Y -1.64 0.00 0.73", "Y 1.64 0.00 -0.73", "O 0.49 0.01 1.25", "O -0.49 0.00 -1.25", "O 1.66 -2.20 -0.36", "O -1.66 2.20 0.36", "O 1.65 2.20 -0.36", "O -1.65 -2.20 0.36", "O -3.84 0.00 1.13", "O 3.84 0.00 -1.13", "O -1.67 -1.27 2.76", "O -1.67 1.27 2.76", "O 1.67 1.27 -2.76", "O 1.67 -1.27 -2.76", "O 2.98 0.00 1.29", "O -2.98 0.00 -1.29", "Si 1.71 0.00 2.27", "Si -1.71 0.00 -2.27", "Si -1.65 0.00 3.75", "Si 1.65 0.00 -3.75"]}, "Bader_charges_and_volumes_in_HSE06": "Y +2.32 e and 11.0 Å³; Y +2.32 e and 11.0 Å³", "elastic_dipole_eV": {"HSE06": [26.3, 26.5, 29.1, 0.0, 0.8, 0.0], "DD-r²SCAN": [28.1, 28.3, 30.5, 0.0, 0.9, 0.0], "r²SCAN": [27.2, 27.4, 29.5, 0.0, 0.8, 0.0], "HSEsol": [26.7, 26.9, 28.9, 0.0, 0.9, 0.0]}, "relaxation_volume_Å3": {"HSE06": 18.7, "DD-r²SCAN": 18.5, "r²SCAN": 19.0, "HSEsol": 17.9}, "relaxation_volume_with_the_Fermi_level_at_the_conduction_band_Å3": {"HSE06": 10.8, "DD-r²SCAN": 10.8, "r²SCAN": 11.0, "HSEsol": 10.7}, "slopes_of_the_formation_energy": {"meV_per_%_of_biaxial_strain": {"(0 0 1)": {"HSE06": -349, "DD-r²SCAN": -378, "r²SCAN": -362, "HSEsol": -360}}, "meV_per_%_of_strain_under_uniaxial_stress": {"[1 0 0]": {"HSE06": -165, "DD-r²SCAN": -178, "r²SCAN": -171, "HSEsol": -169}, "[0 1 0]": {"HSE06": -167, "DD-r²SCAN": -180, "r²SCAN": -173, "HSEsol": -171}}}}], "levels": [{"transition": "(0/-1)", "above_the_valence_band_eV": {"HSE06": 0.53, "DD-r²SCAN": 1.27, "HSEsol": 0.47}, "growth_of_its_distance_from_the_valence_band_meV_per_GPa": {"HSE06": -2, "DD-r²SCAN": -3, "HSEsol": -2}, "growth_of_its_distance_from_the_conduction_band_meV_per_GPa": {"HSE06": 26, "DD-r²SCAN": 27, "HSEsol": 24}}, {"transition": "(-1/-2)", "above_the_valence_band_eV": {"HSE06": 0.8, "DD-r²SCAN": 1.56, "HSEsol": 0.75}, "growth_of_its_distance_from_the_valence_band_meV_per_GPa": {"HSE06": 1, "DD-r²SCAN": 0, "HSEsol": 2}, "growth_of_its_distance_from_the_conduction_band_meV_per_GPa": {"HSE06": 23, "DD-r²SCAN": 24, "HSEsol": 20}}], "agreement_of_the_methods": "Each of the defect's volumes and slopes has 3 to 4 methods. Of the 16 that aren't close to zero, they agree on every sign, and their range is a median 7% of the largest size.", "series_in_HSE06": {"hydrostatic_pressure": {"volume_change_%": [-1.5, 0.0, 1.5], "pressure_GPa": [3.61, 0.0, -3.33], "band_gap_eV": [7.323, 7.238, 7.152], "charge_0": {"change_in_formation_energy_meV": [407, 0, -404], "mean_distance_from_Y_to_its_7_nearest_O_Å": [2.259, 2.273, 2.287]}, "charge_-1": {"change_in_formation_energy_meV": [402, 0, -400], "mean_distance_from_Y_to_its_8_nearest_O_Å": [2.283, 2.297, 2.311]}, "charge_-2": {"change_in_formation_energy_meV": [406, 0, -407], "mean_distance_from_Y_to_its_8_nearest_O_Å": [2.285, 2.299, 2.312]}, "(0/-1)_above_the_valence_band_eV": [0.521, 0.527, 0.531], "(-1/-2)_above_the_valence_band_eV": [0.805, 0.8, 0.793]}, "biaxial_strain_on_(0 0 1)": {"strain_%": [-2.0, -1.0, 0.0, 1.0, 2.0], "stress_GPa": [-9.11, -4.33, 0.0, 3.88, 7.31], "volume_change_per_unit_strain": 1.39, "band_gap_eV": [7.374, 7.32, 7.238, 7.15, 7.062], "rise_of_the_valence_top_beyond_its_mean_slope_meV": [-2, 1, 0, 5, 11], "charge_0": {"change_in_formation_energy_meV": [802, 393, 0, -374, -728], "mean_distance_from_Y_to_its_7_nearest_O_Å": [2.249, 2.261, 2.273, 2.286, 2.299]}, "charge_-1": {"change_in_formation_energy_meV": [740, 372, 0, -363, -707], "mean_distance_from_Y_to_its_8_nearest_O_Å": [2.277, 2.287, 2.297, 2.307, 2.317]}, "charge_-2": {"change_in_formation_energy_meV": [732, 354, 0, -351, -688], "mean_distance_from_Y_to_its_8_nearest_O_Å": [2.28, 2.289, 2.299, 2.308, 2.318]}, "(0/-1)_above_the_valence_band_eV": [0.465, 0.505, 0.527, 0.539, 0.547], "(-1/-2)_above_the_valence_band_eV": [0.793, 0.783, 0.8, 0.812, 0.819]}, "uniaxial_stress_along_[1 0 0]_unless_another_is_named": {"strain_%": [-1.0, 0.0, 1.0], "stress_GPa": [-4.05, 0.0, 3.74], "volume_change_per_unit_strain": 0.66, "band_gap_eV": [7.277, 7.238, 7.197], "charge_0": {"direction": ["[0 1 0]", null, "[1 0 0]"], "change_in_formation_energy_meV": [136, 0, -230], "mean_distance_from_Y_to_its_7_nearest_O_Å": [2.267, 2.273, 2.279]}, "charge_-1": {"direction": ["[0 1 0]", null, "[1 0 0]"], "change_in_formation_energy_meV": [160, 0, -191], "mean_distance_from_Y_to_its_8_nearest_O_Å": [2.292, 2.297, 2.302]}, "charge_-2": {"direction": ["[1 0 0]", null, "[0 1 0]"], "change_in_formation_energy_meV": [166, 0, -169], "mean_distance_from_Y_to_its_8_nearest_O_Å": [2.295, 2.299, 2.304]}, "(0/-1)_above_the_valence_band_eV": [0.551, 0.527, 0.566], "(-1/-2)_above_the_valence_band_eV": [0.806, 0.8, 0.822]}}, "run_times": ["HSE06 relaxation and search for lower states of the perfect supercell, in the DFT code (180 atoms): 38 s on one H200.", "HSE06 relaxation and search for lower states, in the DFT code, 3 runs (180 atoms): 48 to 67 s each on one H100.", "HSE06 relaxations and searches for lower states under strain of the perfect supercell, in the DFT code, 4 runs (180 atoms): 69 to 143 s each on one H200.", "HSE06 relaxations and searches for lower states under strain, in the DFT code, 3 runs (180 atoms): 274 to 437 s each on one H100.", "DD-r²SCAN relaxation and search for lower states of the perfect supercell, in the DFT code (180 atoms): 55 s on one H200.", "DD-r²SCAN relaxation and search for lower states, in the DFT code, 3 runs (180 atoms): 83 to 98 s each on one H100.", "r²SCAN relaxation and search for lower states of the perfect supercell, in the DFT code (180 atoms): 201 s on 16 vCPUs (AMD EPYC).", "r²SCAN relaxation and search for lower states, in the DFT code, 3 runs (180 atoms): 267 to 1,052 s each on 16 vCPUs (AMD EPYC 9755).", "HSEsol relaxation and search for lower states of the perfect supercell, in the DFT code (180 atoms): 69 s on one H100.", "HSEsol relaxation and search for lower states, in the DFT code, 3 runs (180 atoms): 55 to 101 s each on one H100."]}